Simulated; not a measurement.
{"material": "P2₁3 RhSi(100) on P4₂/mnm ZnF₂(100)", "family": "metals on semiconductors and insulators", "design": {"substrate": "ZnF2", "film": "RhSi", "fit": 1}, "method": "One abrupt interface between two stoichiometric slabs in vacuum, at 0 K, with the film strained to the substrate. Indices are on the axes of each space group's standard setting. Each crystal was relaxed beforehand in r²SCAN+rVV10 in VASP. The learned potential PET-MAD ranked its faces and endings, and with D3 chose the arrangement, and but for magnetic metals and some other magnets set the film's thinning and inner displacements and each slab's far face, which DFT holds as they are. r²SCAN+rVV10 in our DFT code (PAW, 480 eV, dipole correction) relaxed up to 6 Å on each side of the interface, and the same atoms of each slab alone, for up to three pairs of endings. The values are those of the pair with the highest work of separation less the cost of its two cuts, which is the potential's less what the bare slabs gain in DFT. Band edges are those of the unstrained bulk crystals in HSE06, plus any spin–orbit shift from r²SCAN in VASP, lined up by the atoms' potentials in each slab's middle, and followed to the interface along any field there.", "check_against_measurements": {"summary": "The barriers were compared with published measurements on 249 pairs, whatever face was measured and with a pair's two barriers related by its measured gap, and were 0.45 eV off for electrons and 0.53 for holes (root mean square), with the largest misses on wide gaps. Their differences between two substrates under one metal beat predicting none, though for electrons only narrowly without the gaps of over 5 eV, but those between two metals on one substrate didn't: they were 0.44 eV off against 0.38, though 70% of those measured at 0.2 eV or more had the right sign. The works were compared with those of 62 pairs, mostly from liquid drops on ceramics or glass and then raised by 28% (the median by which the solid metals' calculated surface energies exceed their liquids' measured surface tensions), and were 0.76 J/m² too high on average, most of all on nitrides, SiC and diamond, and their differences were worse than predicting none (1.04 against 0.54 J/m²). The dipole is unchecked. Where two metals' barriers were calculated to differ by 0.65 eV or more, the measured difference was typically a third of that, so a ranking of metals is the calculation's, and may not hold in real contacts. The 25 electron barriers that were calculated at 0.6 eV or less, with 1.5 eV or more for holes, were 0.5 eV too low on average. About a fifth of the library was added after this comparison: most of its magnets, ordered alloys and semimetals, every crystal of over 24 atoms, and those with Pr, Nd or a noble gas. Eleven electron barriers with those metals, seven of them Cr's, were then 0.77 eV off, or 0.43 without Cr on BN, which was 2.2 eV too low. Three more were stopped unfinished.", "properties": {"electron barrier": {"bar": "missed, with an error in a change of substrate of 0.63 eV, against a bar of 0.40 and 1.31 for predicting no change", "least_change_taken_as_resolved": "0.65 eV"}, "hole barrier": {"bar": "missed, with an error in a change of substrate of 0.80 eV, against a bar of 0.40 and 1.71 for predicting no change", "least_change_taken_as_resolved": "0.8 eV"}}, "failed": {"a barrier's change between two metals on one substrate": "an error of 0.44 eV, against a bar of 0.40 and 0.38 for predicting no change", "work of separation": "an error in a change of 1.04 J/m², against a bar of 0.45 and 0.54 for predicting no change"}}, "known_limit": "Against measurements of liquid metals on crystals with a gap, this method's works of separation did worse than predicting no change. They are those of ideal, clean faces, and can be many times the measured ones, above all on diamond, SiC and nitrides.", "warnings": ["Nothing tests how far the two crystals would react in time, or whether this interface could be grown. Other faces, endings or oxygen contents can give very different values."], "caution": "Some of these results are doubtful; see the notes after them.", "substrate": {"formula": "ZnF2", "space_group": "P4_2/mnm", "lattice_lengths_A": [4.683, 4.683, 3.132], "face": "(100)", "cells_in_the_ending": 1, "outer_planes_before_relaxing": "F, Zn at 0.9 Å, F at 1.8 Å, F at 2.3 Å", "on_the_relaxed_bare_face": "each element's outermost atom lies at a depth of 0.0 Å for F and 1.0 Å for Zn", "hse06_gap_eV": 6.15, "r2scan_rvv10_gap_without_spin_orbit_coupling_eV": 4.2, "spin_orbit_coupling_included": true, "bare_ionisation_energy_eV": 10.45, "bare_electron_affinity_eV": 4.3}, "film": {"formula": "RhSi", "space_group": "P2_13", "lattice_lengths_A": [4.678, 4.678, 4.678], "face": "(100)", "cells_in_the_ending": 1, "outer_planes_before_relaxing": "RhSi, RhSi at 0.9 Å, RhSi at 2.3 Å", "on_the_relaxed_bare_face": "each element's outermost atom lies at a depth of 0.0 Å for Rh and 0.0 Å for Si", "note": "The lattice lengths are the unstrained crystal's, and the bare levels the strained film's.", "bare_work_function_eV": 4.6}, "fit": "2 cells of RhSi(100) on 3 of ZnF₂(100), with [010] along [010], in 44.0 Å² and 112 atoms; the film is strained by +0.4% and +0.1% in the plane and +0.0% along its normal", "values": {"electron_barrier_eV": 1.61, "hole_barrier_eV": 4.54, "work_of_separation_J_per_m2": 0.83, "shortest_distance_across_A": 1.69, "interface_dipole_eV": -1.31}, "standard_errors": {}, "definitions": {"electron_barrier_eV": "The substrate's conduction edge less the Fermi level.", "hole_barrier_eV": "The Fermi level less the substrate's valence edge.", "work_of_separation_J_per_m2": "The energy to part the interface into two relaxed slabs, with the film still strained.", "shortest_distance_across_A": "The shortest distance between an atom of the substrate and one of the film.", "interface_dipole_eV": "How far joining raises the film's levels against the substrate's, from where a common vacuum level puts them."}, "search": ["the learned potential PET-MAD, with D3's dispersion, relaxed 32 placings, and has a work of separation of 1.05 J/m² for this one", "ZnF₂ ends, before relaxing and in one cell of its face, in F, Zn at 0.9 Å, F at 1.8 Å, F at 2.3 Å", "RhSi ends, before relaxing and in one cell of its face, in RhSi, RhSi at 0.9 Å, RhSi at 2.3 Å", "RhSi is chiral, and the search may have laid it in either hand"], "other_endings": [], "bonding": "shortest distance across 1.69 Å (Si–F, the film's atom first); contacts within 1.17 times their covalent radii and 0.7 Å of both atoms' shortest: Si–F 4.5 per nm² at 1.69 Å, Rh–F 2.3 per nm² at 2.24 Å, Rh–Zn 4.5 per nm² at 2.50–2.72 Å", "structure": {"cell_A": [[0.0, 4.683, 0.0], [-9.396, 0.0, 0.0], [0.0, 0.0, 43.2]], "symbols": "F Zn F F Zn F F Zn F F Zn F F Zn F F Zn F F Zn F F Zn F F Zn F F Zn F F Zn F F Zn F F Zn F F Zn F F Zn F F Zn F F Zn F F Zn F F Zn F F Zn F F Zn F F Zn F F Zn F F Zn F Rh Si Si Rh Rh Si Si Rh Rh Si Si Rh Rh Si Si Rh Rh Si Si Rh Rh Si Si Rh Rh Si Si Rh Rh Si Si Rh Rh Si Si Rh Rh Si Si Rh", "substrate_atoms": 72, "positions_from_the_learned_potential_A": [[-6.27, 1.72, 6.64], [-4.7, 2.31, 7.62], [-6.27, 3.37, 8.49], [-4.7, 0.97, 9.11], [-6.26, 0.01, 9.99], [-4.7, 3.75, 10.9], [-6.26, 1.41, 11.43], [-4.7, 2.34, 12.34], [-6.26, 3.26, 13.26], [-4.7, 0.92, 13.76], [-6.26, 0.0, 14.68], [-4.7, 3.76, 15.6], [-6.26, 1.42, 16.1], [-4.7, 2.34, 17.02], [-6.26, 3.26, 17.94], [-4.7, 0.92, 18.44], [-6.26, 0.0, 19.36], [-4.7, 3.77, 20.33], [-6.24, 1.32, 20.93], [-4.64, 2.31, 21.69], [-6.22, 3.2, 22.61], [-4.53, 0.7, 23.15], [-6.37, 0.24, 23.55], [-5.87, 1.86, 24.92], [-3.14, 1.72, 6.64], [-1.57, 2.31, 7.62], [-3.13, 3.37, 8.49], [-1.56, 0.97, 9.11], [-3.13, 0.01, 9.99], [-1.56, 3.75, 10.9], [-3.13, 1.41, 11.43], [-1.57, 2.34, 12.34], [-3.13, 3.26, 13.26], [-1.57, 0.92, 13.76], [-3.13, 0.0, 14.68], [-1.57, 3.76, 15.6], [-3.13, 1.42, 16.1], [-1.57, 2.34, 17.02], [-3.13, 3.26, 17.94], [-1.57, 0.92, 18.44], [-3.13, 0.0, 19.36], [-1.58, 3.8, 20.36], [-3.12, 1.43, 20.78], [-1.56, 2.33, 21.73], [-3.15, 3.11, 22.81], [-1.57, 0.82, 23.06], [-2.99, 4.57, 24.2], [-0.18, 1.91, 25.09], [-0.0, 1.72, 6.64], [-7.83, 2.31, 7.62], [-0.0, 3.37, 8.49], [-7.83, 0.97, 9.11], [-9.39, 0.01, 9.99], [-7.83, 3.75, 10.9], [-0.0, 1.41, 11.43], [-7.83, 2.34, 12.34], [0.0, 3.26, 13.26], [-7.83, 0.92, 13.76], [0.0, 0.0, 14.68], [-7.83, 3.76, 15.6], [0.0, 1.42, 16.1], [-7.83, 2.34, 17.02], [0.0, 3.26, 17.94], [-7.83, 0.92, 18.44], [0.0, 0.0, 19.36], [-7.82, 3.81, 20.33], [-0.03, 1.49, 20.72], [-7.9, 2.39, 21.66], [-0.06, 3.29, 22.72], [-8.04, 1.01, 23.02], [-0.21, 4.5, 24.29], [-7.67, 4.06, 24.77], [-3.57, 1.86, 36.54], [-4.37, 4.15, 36.56], [-5.9, 1.91, 35.9], [-2.02, 4.23, 35.76], [-4.4, 0.4, 34.29], [-3.52, 2.76, 34.34], [-2.03, 0.41, 33.49], [-5.85, 2.75, 33.46], [-3.49, 1.88, 32.03], [-4.39, 4.22, 32.01], [-5.86, 1.89, 31.17], [-2.08, 4.2, 31.15], [-4.39, 0.43, 29.74], [-3.5, 2.75, 29.66], [-2.07, 0.4, 28.81], [-5.78, 2.76, 28.89], [-3.54, 1.86, 27.38], [-4.37, 4.25, 27.13], [-5.91, 1.77, 26.59], [-2.0, 4.23, 26.47], [-8.27, 1.86, 36.54], [-9.07, 4.15, 36.56], [-1.2, 1.91, 35.9], [-6.72, 4.23, 35.76], [-9.1, 0.4, 34.29], [-8.22, 2.76, 34.34], [-6.73, 0.41, 33.49], [-1.15, 2.75, 33.46], [-8.19, 1.88, 32.03], [-9.08, 4.22, 32.01], [-1.19, 1.89, 31.16], [-6.77, 4.22, 31.14], [-9.17, 0.44, 29.76], [-8.24, 2.77, 29.71], [-6.7, 0.42, 28.89], [-1.17, 2.78, 28.79], [-8.19, 1.85, 27.55], [-9.13, 4.28, 27.38], [-1.24, 1.89, 26.42], [-6.75, 4.15, 26.75]], "relaxed_positions_A": [[-6.27, 1.72, 6.64], [-4.7, 2.31, 7.62], [-6.27, 3.37, 8.49], [-4.7, 0.97, 9.11], [-6.26, 0.01, 9.99], [-4.7, 3.75, 10.9], [-6.26, 1.41, 11.43], [-4.7, 2.34, 12.34], [-6.26, 3.26, 13.26], [-4.7, 0.92, 13.76], [-6.26, 0.0, 14.68], [-4.7, 3.76, 15.6], [-6.26, 1.42, 16.1], [-4.7, 2.34, 17.02], [-6.26, 3.26, 17.94], [-4.7, 0.92, 18.44], [-6.26, 0.0, 19.36], [-4.69, 3.75, 20.29], [-6.24, 1.37, 20.84], [-4.65, 2.3, 21.69], [-6.2, 3.24, 22.56], [-4.54, 0.66, 23.1], [-6.37, 0.23, 23.63], [-5.82, 1.87, 24.89], [-3.14, 1.72, 6.64], [-1.57, 2.31, 7.62], [-3.13, 3.37, 8.49], [-1.56, 0.97, 9.11], [-3.13, 0.01, 9.99], [-1.56, 3.75, 10.9], [-3.13, 1.41, 11.43], [-1.57, 2.34, 12.34], [-3.13, 3.26, 13.26], [-1.57, 0.92, 13.76], [-3.13, 0.0, 14.68], [-1.57, 3.76, 15.6], [-3.13, 1.42, 16.1], [-1.57, 2.34, 17.02], [-3.13, 3.26, 17.94], [-1.57, 0.92, 18.44], [-3.13, 0.0, 19.36], [-1.58, 3.78, 20.32], [-3.13, 1.45, 20.73], [-1.56, 2.3, 21.72], [-3.15, 3.09, 22.77], [-1.59, 0.77, 22.99], [-2.98, 4.57, 24.17], [-0.29, 1.89, 25.0], [-0.0, 1.72, 6.64], [-7.83, 2.31, 7.62], [-0.0, 3.37, 8.49], [-7.83, 0.97, 9.11], [-9.39, 0.01, 9.99], [-7.83, 3.75, 10.9], [-0.0, 1.41, 11.43], [-7.83, 2.34, 12.34], [0.0, 3.26, 13.26], [-7.83, 0.92, 13.76], [0.0, 0.0, 14.68], [-7.83, 3.76, 15.6], [0.0, 1.42, 16.1], [-7.83, 2.34, 17.02], [0.0, 3.26, 17.94], [-7.83, 0.92, 18.44], [0.0, 0.0, 19.36], [-7.82, 3.78, 20.29], [-0.01, 1.5, 20.68], [-7.89, 2.41, 21.68], [-0.07, 3.3, 22.66], [-7.98, 1.02, 22.99], [-0.29, 4.37, 24.35], [-7.72, 3.95, 24.69], [-3.6, 1.91, 36.55], [-4.39, 4.2, 36.57], [-5.92, 1.96, 35.91], [-2.04, 4.28, 35.78], [-4.43, 0.45, 34.31], [-3.54, 2.81, 34.36], [-2.06, 0.46, 33.51], [-5.88, 2.8, 33.48], [-3.52, 1.93, 32.05], [-4.41, 4.27, 32.03], [-5.89, 1.93, 31.17], [-2.1, 4.25, 31.17], [-4.42, 0.48, 29.75], [-3.53, 2.8, 29.65], [-2.1, 0.44, 28.8], [-5.8, 2.79, 28.85], [-3.52, 1.87, 27.37], [-4.38, 4.27, 27.12], [-5.96, 1.78, 26.57], [-2.01, 4.21, 26.45], [-8.29, 1.91, 36.55], [-9.09, 4.2, 36.57], [-1.22, 1.96, 35.91], [-6.74, 4.28, 35.78], [-9.12, 0.45, 34.31], [-8.24, 2.81, 34.36], [-6.75, 0.46, 33.51], [-1.18, 2.8, 33.48], [-8.22, 1.93, 32.05], [-9.11, 4.27, 32.03], [-1.22, 1.95, 31.18], [-6.79, 4.26, 31.15], [-9.23, 0.49, 29.77], [-8.28, 2.82, 29.72], [-6.71, 0.43, 28.86], [-1.19, 2.83, 28.8], [-8.23, 1.85, 27.56], [-9.15, 4.29, 27.34], [-1.21, 1.87, 26.42], [-6.79, 4.15, 26.72]], "largest_force_eV_per_A": 0.067}, "notes_on_the_results": {"warnings": ["The joined cell has rearranged, moving an atom of F in ZnF₂ by 2.3 Å, and another search could end elsewhere.", "The crystals have begun to react or mix, and the values include that. These atoms have lost at least half of their shortest bonds to their own crystal, and are bonded to the other: 1 F of ZnF₂ (from Zn to Si)."]}, "run_times": ["structure search with the learned potential PET-MAD and D3 (112 atoms): 233 s on 16 vCPUs (AMD EPYC).", "r²SCAN+rVV10 potentials and edges of a bulk crystal in our DFT code (6 atoms): 5 s on 16 vCPUs (AMD EPYC).", "HSE06 band edges of a bulk crystal in our DFT code (6 atoms): 7 s on 16 vCPUs (AMD EPYC).", "r²SCAN+rVV10 relaxation of a slab in our DFT code, 3 runs (40 to 112 atoms): 33 to 315 s each on 16 vCPUs (AMD EPYC).", "r²SCAN+rVV10 single point of a slab in our DFT code, 3 runs (40 to 112 atoms): 43 to 229 s each on 16 vCPUs (AMD EPYC, Intel Xeon)."]}